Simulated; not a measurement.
{"material": "P-3m1 Pd₃P₂S₈(0001) on P6₃mc InN(10-10)", "family": "junctions of semiconductors and insulators", "design": {"substrate": "InN", "film": "Pd3P2S8", "fit": 1}, "method": "One abrupt interface between two stoichiometric slabs in vacuum, at 0 K, with the film strained to the substrate. Indices are on the axes of each space group's standard setting. Each crystal was relaxed beforehand in r²SCAN+rVV10 in VASP. The learned potential PET-MAD ranked its faces and endings, and with D3 chose the arrangement, and but for magnetic metals and some other magnets set the film's thinning and inner displacements and each slab's far face, which DFT holds as they are. r²SCAN+rVV10 in our DFT code (PAW, 480 eV, dipole correction) relaxed up to 6 Å on each side of the interface, and the same atoms of each slab alone, for up to three pairs of endings. The values are those of the pair with the highest work of separation less the cost of its two cuts, which is the potential's less what the bare slabs gain in DFT. Band edges are those of the unstrained bulk crystals in HSE06, plus any spin–orbit shift from r²SCAN in VASP, lined up by the atoms' potentials in each slab's middle, and followed to the interface along any field there.", "check_against_measurements": {"summary": "The valence offsets were compared with published measurements on 103 pairs, whatever face was measured, and the conduction offsets on 40, many of them derived from measured gaps. They were 0.91 and 0.93 eV off (root mean square). Half of the valence offsets were within 0.38 eV, but 19 missed by over 1 eV, and the worst by 3.9 eV. Sorted afterwards, those with a face that is said to be made neutral by a partly filled plane, or with a warning of a field, did no better than predicting no change, and those with a gap of over 6 eV were about 1.2 eV off. The work and the dipole are unchecked. About a fifth of the library was added after this comparison: most of its magnets, ordered alloys and semimetals, every crystal of over 24 atoms, and those with Pr, Nd or a noble gas.", "properties": {"valence offset": {"bar": "missed, with a mean error in a change of 0.92 eV, against a bar of 0.35 and 1.76 for predicting no change", "least_change_taken_as_resolved": "0.95 eV"}, "conduction offset": {"bar": "missed, with a mean error in a change of 0.70 eV, against a bar of 0.35 and 1.42 for predicting no change", "least_change_taken_as_resolved": "0.95 eV"}}}, "warnings": ["Nothing tests how far the two crystals would react in time, or whether this interface could be grown. Other faces, endings or oxygen contents can give very different values."], "caution": "Some of these results are doubtful; see the notes after them.", "substrate": {"formula": "InN", "space_group": "P6_3mc", "lattice_lengths_A": [3.54, 3.54, 5.723], "face": "(10-10)", "cells_in_the_ending": 1, "outer_planes_before_relaxing": "InN, InN at 1.0 Å", "on_the_relaxed_bare_face": "each element's outermost atom lies at a depth of 0.0 Å for N and 0.3 Å for In", "hse06_gap_eV": 0.68, "r2scan_rvv10_gap_without_spin_orbit_coupling_eV": 0.04, "spin_orbit_coupling_included": true, "bare_ionisation_energy_eV": 5.9, "bare_electron_affinity_eV": 5.21}, "film": {"formula": "Pd3P2S8", "space_group": "P-3m1", "lattice_lengths_A": [6.863, 6.863, 7.261], "face": "(0001)", "cells_in_the_ending": 1, "outer_planes_before_relaxing": "S, P at 1.9 Å, S₃ at 3.0 Å", "on_the_relaxed_bare_face": "each element's outermost atom lies at a depth of 0.0 Å for S, 1.9 Å for P and 4.3 Å for Pd", "note": "The lattice lengths are the unstrained crystal's, and the bare levels the strained film's.", "hse06_gap_eV": 2.52, "r2scan_rvv10_gap_without_spin_orbit_coupling_eV": 1.69, "spin_orbit_coupling_included": true, "bare_ionisation_energy_eV": 7.01, "bare_electron_affinity_eV": 4.48}, "fit": "1 cell of Pd₃P₂S₈(0001) on 2 of InN(10-10), with [2-1-10] along [1-21-3], in 40.5 Å² and 103 atoms; the film is strained by +3.2% and −3.7% in the plane and +0.6% along its normal", "values": {"valence_offset_eV": -1.42, "conduction_offset_eV": 0.42, "work_of_separation_J_per_m2": 0.27, "shortest_distance_across_A": 2.65, "interface_dipole_eV": -0.3, "alignment": "straddling (type I), with the lower conduction edge in InN and the higher valence edge in InN"}, "standard_errors": {}, "definitions": {"valence_offset_eV": "The film's valence edge less the substrate's.", "conduction_offset_eV": "The film's conduction edge less the substrate's.", "work_of_separation_J_per_m2": "The energy to part the interface into two relaxed slabs, with the film still strained.", "shortest_distance_across_A": "The shortest distance between an atom of the substrate and one of the film.", "interface_dipole_eV": "How far joining raises the film's levels against the substrate's, from where a common vacuum level puts them."}, "search": ["the learned potential PET-MAD, with D3's dispersion, relaxed 32 placings, and has a work of separation of 0.36 J/m² for this one", "InN ends, before relaxing and in one cell of its face, in InN, InN at 1.0 Å", "Pd₃P₂S₈ ends, before relaxing and in one cell of its face, in S, P at 1.9 Å, S₃ at 3.0 Å"], "other_endings": [], "bonding": "shortest distance across 2.65 Å (S–N, the film's atom first); contacts within 1.17 times their covalent radii and 0.7 Å of both atoms' shortest: S–In 2.5 per nm² at 2.73 Å", "structure": {"cell_A": [[3.54, 5.723, 0.0], [-3.54, 5.723, 0.0], [0.0, 0.0, 61.44]], "symbols": "In N In N In N In N In N In N In N In N In N In N In N In N In N In N In N In N In N In N In N In N In N In N In N In N In N In N In N In N In N In N In N In N S P S S S Pd Pd Pd S S S P S S P S S S Pd Pd Pd S S S P S S P S S S Pd Pd Pd S S S P S", "substrate_atoms": 64, "positions_from_the_learned_potential_A": [[-1.77, 5.55, 7.25], [1.77, 3.54, 6.97], [-0.0, 2.88, 7.9], [-0.0, 0.72, 7.98], [-0.0, 5.71, 10.08], [-0.0, 9.28, 10.01], [1.77, 2.89, 11.03], [-1.77, 6.44, 11.04], [-1.77, 5.73, 13.09], [1.77, 3.57, 13.09], [0.0, 2.87, 14.11], [0.0, 0.7, 14.11], [-0.0, 5.73, 16.15], [-0.0, 9.29, 16.15], [1.77, 2.87, 17.17], [-1.77, 6.43, 17.17], [-1.77, 5.73, 19.22], [1.77, 3.57, 19.22], [0.0, 2.87, 20.24], [0.0, 0.7, 20.24], [-0.0, 5.73, 22.28], [-0.0, 9.29, 22.28], [1.77, 2.87, 23.31], [-1.77, 6.43, 23.31], [-1.77, 5.74, 25.36], [1.77, 3.59, 25.33], [0.02, 2.87, 26.34], [0.0, 0.71, 26.36], [-0.03, 5.78, 28.48], [-0.02, 9.34, 28.4], [-1.77, 8.51, 29.37], [-1.77, 6.45, 29.42], [1.77, 5.55, 7.25], [-1.77, 3.54, 6.97], [-0.0, 8.6, 7.9], [-0.0, 6.45, 7.98], [-0.0, 11.44, 10.08], [-0.0, 3.56, 10.01], [-1.77, 2.89, 11.03], [1.77, 6.44, 11.04], [1.77, 5.73, 13.09], [-1.77, 3.57, 13.09], [0.0, 8.6, 14.11], [0.0, 6.43, 14.11], [-0.0, 0.01, 16.15], [-0.0, 3.57, 16.15], [-1.77, 2.87, 17.17], [1.77, 6.43, 17.17], [1.77, 5.73, 19.22], [-1.77, 3.57, 19.22], [0.0, 8.6, 20.24], [0.0, 6.43, 20.24], [-0.0, 0.01, 22.28], [-0.0, 3.57, 22.28], [-1.77, 2.87, 23.31], [1.77, 6.43, 23.31], [1.77, 5.76, 25.37], [-1.77, 3.57, 25.35], [-0.02, 8.59, 26.34], [-0.0, 6.44, 26.36], [0.03, 0.05, 28.48], [0.03, 3.61, 28.4], [1.77, 8.5, 29.11], [1.77, 6.46, 29.33], [-1.82, 5.32, 54.47], [-1.81, 5.44, 52.58], [-0.22, 6.41, 51.57], [0.14, 0.69, 51.56], [-1.81, 3.68, 51.4], [-0.03, 4.56, 50.15], [-1.81, 7.42, 50.16], [-0.04, 10.28, 50.15], [0.14, 2.69, 48.76], [-0.21, 8.41, 48.76], [1.73, 5.43, 48.87], [1.74, 3.64, 47.74], [-1.81, 5.46, 47.19], [1.74, 3.69, 45.83], [-1.81, 5.51, 45.28], [-0.21, 6.43, 44.26], [0.14, 0.73, 44.26], [-1.82, 3.72, 44.15], [-0.04, 4.57, 42.86], [-1.8, 7.44, 42.86], [-0.04, 10.3, 42.86], [0.13, 2.71, 41.45], [-0.21, 8.43, 41.46], [1.73, 5.43, 41.56], [1.74, 3.64, 40.44], [-1.81, 5.46, 39.88], [1.74, 3.69, 38.53], [-1.81, 5.51, 37.98], [-0.24, 6.47, 36.92], [0.16, 0.74, 36.92], [-1.81, 3.72, 36.84], [-0.06, 4.6, 35.56], [-1.81, 7.45, 35.5], [-0.01, 10.32, 35.57], [0.14, 2.75, 34.08], [-0.21, 8.47, 34.08], [1.74, 5.52, 34.39], [1.74, 3.81, 33.21], [1.74, 4.5, 31.36]], "relaxed_positions_A": [[-1.77, 5.55, 7.25], [1.77, 3.54, 6.97], [0.0, 2.88, 7.9], [-0.0, 0.72, 7.98], [-0.0, 5.71, 10.08], [-0.0, 9.28, 10.01], [1.77, 2.89, 11.03], [-1.77, 6.44, 11.04], [-1.77, 5.73, 13.09], [1.77, 3.57, 13.09], [0.0, 2.87, 14.11], [0.0, 0.7, 14.11], [0.0, 5.73, 16.15], [0.0, 9.29, 16.15], [1.77, 2.87, 17.17], [-1.77, 6.43, 17.17], [-1.77, 5.73, 19.22], [1.77, 3.57, 19.22], [0.0, 2.87, 20.24], [0.0, 0.7, 20.24], [0.0, 5.73, 22.28], [0.0, 9.29, 22.28], [1.77, 2.87, 23.31], [-1.77, 6.43, 23.31], [-1.77, 5.74, 25.36], [1.77, 3.58, 25.35], [0.01, 2.85, 26.33], [0.0, 0.69, 26.37], [-0.03, 5.74, 28.48], [-0.01, 9.29, 28.41], [-1.77, 8.45, 29.3], [-1.77, 6.4, 29.46], [1.77, 5.55, 7.25], [-1.77, 3.54, 6.97], [0.0, 8.6, 7.9], [-0.0, 6.45, 7.98], [-0.0, 11.44, 10.08], [-0.0, 3.56, 10.01], [-1.77, 2.89, 11.03], [1.77, 6.44, 11.04], [1.77, 5.73, 13.09], [-1.77, 3.57, 13.09], [0.0, 8.6, 14.11], [0.0, 6.43, 14.11], [0.0, 0.01, 16.15], [0.0, 3.57, 16.15], [-1.77, 2.87, 17.17], [1.77, 6.43, 17.17], [1.77, 5.73, 19.22], [-1.77, 3.57, 19.22], [0.0, 8.6, 20.24], [0.0, 6.43, 20.24], [0.0, 0.01, 22.28], [0.0, 3.57, 22.28], [-1.77, 2.87, 23.31], [1.77, 6.43, 23.31], [1.77, 5.75, 25.36], [-1.77, 3.56, 25.35], [-0.01, 8.58, 26.33], [-0.0, 6.42, 26.37], [0.03, 0.01, 28.48], [0.01, 3.57, 28.4], [1.77, 8.44, 29.16], [1.77, 6.39, 29.39], [-1.81, 5.38, 54.49], [-1.81, 5.5, 52.6], [-0.22, 6.47, 51.58], [0.15, 0.75, 51.58], [-1.81, 3.74, 51.41], [-0.03, 4.62, 50.16], [-1.81, 7.48, 50.18], [-0.04, 10.34, 50.16], [0.14, 2.75, 48.77], [-0.21, 8.47, 48.78], [1.73, 5.49, 48.88], [1.74, 3.7, 47.75], [-1.81, 5.52, 47.2], [1.74, 3.75, 45.85], [-1.81, 5.57, 45.29], [-0.2, 6.49, 44.27], [0.14, 0.79, 44.27], [-1.82, 3.78, 44.17], [-0.04, 4.63, 42.87], [-1.8, 7.5, 42.87], [-0.04, 10.36, 42.87], [0.13, 2.77, 41.47], [-0.21, 8.49, 41.47], [1.74, 5.49, 41.58], [1.74, 3.7, 40.45], [-1.81, 5.52, 39.9], [1.74, 3.75, 38.54], [-1.81, 5.57, 37.99], [-0.23, 6.52, 36.95], [0.16, 0.8, 36.95], [-1.81, 3.76, 36.88], [-0.04, 4.63, 35.6], [-1.81, 7.51, 35.52], [-0.03, 10.35, 35.6], [0.15, 2.81, 34.11], [-0.21, 8.53, 34.11], [1.73, 5.54, 34.4], [1.74, 3.86, 33.14], [1.75, 4.57, 31.32]], "largest_force_eV_per_A": 0.037}, "notes_on_the_results": {"warnings": ["r²SCAN all but closes InN's gap, so its edges are less sure."]}, "run_times": ["structure search with the learned potential PET-MAD and D3 (103 atoms): 338 s on 16 vCPUs (Intel Xeon).", "r²SCAN+rVV10 potentials and edges of a bulk crystal in our DFT code, 2 runs (4 to 13 atoms): 4 to 12 s each on 16 vCPUs (AMD EPYC, Intel Xeon).", "HSE06 band edges of a bulk crystal in our DFT code, 2 runs (4 to 13 atoms): 6 to 12 s each on 16 vCPUs (AMD EPYC).", "r²SCAN+rVV10 relaxation of a slab in our DFT code, 3 runs (39 to 103 atoms): 54 to 377 s each on 16 vCPUs (AMD EPYC).", "r²SCAN+rVV10 single point of a slab in our DFT code, 3 runs (39 to 103 atoms): 24 to 142 s each on 16 vCPUs (AMD EPYC)."]}